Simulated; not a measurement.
{"film": "amorphous In–Ga oxide (In:Ga = 3:1)", "defect": "an oxygen vacancy", "series": "Oxygen vacancies in amorphous In–Ga oxide (In:Ga = 3:1), from site to site", "method": "Plane-wave PAW DFT in our DFT code, at the one k-point (¼, ¼, ¼) and at the film's own fixed lattice. r²SCAN found the structures, with the middle of a smooth cutoff at 330 eV in the searches and then at 540 eV. HSE06, DD-PBE0 and HISS are single points at those structures, at 510 eV. DD-PBE0 has 1/ε∞ = 0.255 of exact exchange, by the film's calculated ε∞, and HISS is a double range-separated hybrid. An even number of electrons was relaxed without spin, and then tested for a lower magnetic state in r²SCAN, but in the hybrids only at saddles with a narrow gap. \"HSE06, relaxed\" is no single point, but has each structure converged again in HSE06. At each charge DFT relaxed starting structures about the site, and for a full shell that stayed there a learned potential proposed more. The lowest form at the site was taken, which needn't be the lowest in the cell. Where hops were searched, it then settled, step by step, into any lower minimum that it reaches with its electrons kept, either over less than 0.2 eV or, if that minimum is no hop away, by a way no higher than its lowest hop. Values are for the settled form unless they say otherwise. A vacancy lies at that O site of the perfect film which is left over when all O are matched to those by the least movement, so it can move while trapped electrons stay on some of the same metals. An ionised one often settles at another site, and its main level then includes that move. Annealing, which wasn't done, would let an ionised one find lower sites and the glass close up further about it, and so raise its levels. A hop moves an O or H by over 1.5 Å to another site, or changes what an H is bonded to. It keeps any trapped electrons at every minimum and saddle on its way, and in r²SCAN has a barrier back of at least 0.15 eV. Its barrier is r²SCAN's highest saddle over the start, with no zero-point energy or correction for images. Where it has several, those within 0.1 eV of that one were tested too, and some lower ones, as where its prefactor is large. Its rate adds the waiting time over any of them that lengthens the wait by a quarter or more in some method. An untested one may still be the slowest. A rate is along that one way, and counts no time in any minimum but the start. A hop's end may fall further. A single hop may be undone, so these aren't the activation energies of diffusion. Climbing-image nudged elastic bands (NEBs) ran towards the likeliest neighbouring minima. A saddle was sought at each hump, and any that converged was relaxed down both sides, until saddles, or NEBs with no hump, joined the two ends, or a few rounds had run. The lowest hops found are given, with each sort of end in turn. Rates are from harmonic transition-state theory with quantum modes and no thermal expansion, times Skodje and Truhlar's tunnelling factor for a parabolic barrier. A prefactor is one saddle's rate divided by exp(−barrier/kT), so it includes the zero-point energy, which the barrier leaves out. Every method's rate has r²SCAN's prefactor, in which any other mode within 15 cm⁻¹ of zero counts as 15. The modes are the whole cell's, at the lower cutoff. Structures and charges are r²SCAN's. In, Ga and Zn count as bonded to O within 2.65, 2.35 and 2.5 Å, and to H within 2.45, 2.2 and 2.25. A bond to O is broken or made if it passes that by 0.15 Å on both sides. Coordinates are in Å from the O, the vacant site, the H or the middle of two H.", "film's_making": "The film is modelled by 8 cubic, periodic and stoichiometric cells of 180 atoms, with no surface and no hydrogen of their own. A learned potential cooled each from a melt, at 10 K/ps from 1,900 to 700 K, at no pressure. r²SCAN relaxed the cells to zero pressure, though a cube keeps a shear stress of about 1 GPa, and aged them: it put a vacancy (neutral, and +2) or a proton at each O, or a hydride beside each metal atom, relaxed, undid that and relaxed again, and kept any form that was over 0.04 eV lower with no O–O or metal–metal bond. A wider search can still find lower ones. A sputtered or ALD film isn't made so, and its structure may differ.", "known_errors": "At 34 sites r²SCAN's search was repeated with twice the effort and another seed. Of their 50 lowest barriers, 37 stayed within 0.05 eV. The rest moved by a median of 24%, and three several-fold, mostly as the defect began in another form. At the full cutoff and with opposite finite differences, 12 hops' r²SCAN prefactors moved by 0.08 of a decade (root mean square; 20%), but the harmonic approximation itself wasn't tested. Converged again in cells eight times as large, in r²SCAN at the lower cutoff, 61 barriers moved by 0.10 eV (root mean square; 12% of their mean), and most where the defect rearranges the film widely. Nine more had saddles whose filled level lay over r²SCAN's conduction edge or within 0.3 eV of it, and at least four of those ionised. Even with their electrons kept at the defect, the nine fell by 25% on average (17% in HSE06 at those structures), and two by over 75%. At the same structures, 31 r²SCAN barriers differed in VASP by 0.05 eV (root mean square; 6%). Against the RPA at the same structures, 36 barriers of defects with H were on average 12% lower in r²SCAN, and 7 to 8% in HSE06 and DD-PBE0, while HISS's scattered by 12%. For 24 of bare vacancies, the root mean square difference was 5% in HSE06 and DD-PBE0, 10% in r²SCAN and 14% in HISS. ", "lab_check": "We found no measured barrier or rate that is known to be this defect's, so these values are unchecked. Models of films' anneals and transistors' drift that were built on like calculations have missed their tests against measurements.", "cell": {"atoms": "In54 Ga18 O108", "side_Å": 13.21, "film's_density_g/cm³": 6.51}, "site": "cell 5, site 174 (In2Ga2), an O that was chosen at random, apart from its cell's others", "charges": [{"charge": "+2", "start": {"vacant_O_site_in_the_perfect_film": {"its_metals_(and_how_many_O_each_has)": "Ga at 1.83 Å (4 O), Ga at 1.99 Å (5 O), In at 2.29 Å (6 O), In at 2.37 Å (7 O)", "Bader_charge_e": -1.33, "electron's_potential_energy_over_the_mean_at_O_eV": -0.15}}, "search": "11 relaxations at neighbouring places, 19 NEBs and 22 saddles", "hops": [{"hop": "the vacancy moves", "saddles_on_the_way": 1, "film's_change": {"furthest_move": "O by 2.98 Å", "move_over_0.5_Å": "3 O", "bonds_broken": "4 In–O and 1 Ga–O", "bonds_made": "4 In–O and 2 Ga–O"}, "saddle": {"its_unstable_mode_moves_most": "O", "moving_O's_metals": "In at 2.07 Å (6 O), In at 2.12 Å (6 O), In at 2.51 Å (7 O)", "atoms_within_3.5_Å_of_the_moving_O_xyz": "O 0.00 0.00 0.00; In 1.78 -0.70 0.80; In -1.81 -1.06 -0.27; In 0.99 1.95 -1.24; Ga -1.18 1.92 1.59; O 2.61 0.76 -0.52; O -0.39 2.74 0.18; O -2.49 0.67 1.06; O 0.76 -2.22 1.88; O -0.16 1.09 -2.94; O -0.93 -2.80 -1.15; O -2.73 0.06 -1.91; O -1.87 -2.31 1.54; O 2.70 -1.80 -0.89; O 2.52 0.77 2.28", "imaginary_wavenumber_cm⁻¹": 72}, "end": {"metals_about_the_emptied_site": "In3"}, "end_over_the_start_eV": {"r²SCAN": -0.97, "HSE06": -1.01, "DD-PBE0": -1.02, "HISS": -1.14}, "barrier_eV": {"r²SCAN": 0.39, "HSE06": 0.44, "DD-PBE0": 0.45, "HISS": 0.52, "HSE06, relaxed": 0.44}, "barrier's_range_across_methods": {"eV": 0.13, "percent_of_their_mean": 29}, "zero-point_change_eV": -0.03, "rates": {"100 °C": {"prefactor_THz": 13.0, "log10_of_the_rate_per_second": {"r²SCAN": 7.9, "HSE06": 7.1, "DD-PBE0": 7.1, "HISS": 6.1, "HSE06, relaxed": 7.1}, "range_in_decades": 1.8}, "250 °C": {"prefactor_THz": 12.0, "log10_of_the_rate_per_second": {"r²SCAN": 9.3, "HSE06": 8.8, "DD-PBE0": 8.8, "HISS": 8.1, "HSE06, relaxed": 8.8}, "range_in_decades": 1.3}, "400 °C": {"prefactor_THz": 12.0, "log10_of_the_rate_per_second": {"r²SCAN": 10.2, "HSE06": 9.7, "DD-PBE0": 9.7, "HISS": 9.2, "HSE06, relaxed": 9.7}, "range_in_decades": 1.0}}, "notes": ["At the end, relaxing in HSE06 led to another structure, with a move of 1.8 Å, so that has no value."]}, {"hop": "the vacancy moves", "saddles_on_the_way": 2, "film's_change": {"furthest_move": "O by 2.94 Å", "move_over_0.5_Å": "4 O", "bonds_broken": "4 In–O and 2 Ga–O", "bonds_made": "4 In–O and 2 Ga–O"}, "saddle": {"its_unstable_mode_moves_most": "O", "moving_O's_metals": "Ga at 1.82 Å (4 O), In at 2.07 Å (5 O)", "atoms_within_3.5_Å_of_the_moving_O_xyz": "O 0.00 0.00 0.00; Ga -0.28 1.22 -1.32; In 0.32 -1.99 0.46; O 1.67 -0.86 1.81; O -1.62 0.13 -2.10; Ga 2.39 0.69 0.99; O 1.19 1.79 1.86; O -1.09 2.62 -0.37; In -2.76 -0.62 -0.51; O -0.87 -2.70 -1.30; In 0.20 0.13 3.18; O 1.81 -2.69 -0.81; O 0.64 1.97 -2.71; O 3.37 0.35 -0.51", "imaginary_wavenumber_cm⁻¹": 161}, "end": {"metals_about_the_emptied_site": "In3Ga"}, "end_over_the_start_eV": {"r²SCAN": 0.07, "HSE06": 0.18, "DD-PBE0": 0.17, "HISS": 0.23, "HSE06, relaxed": 0.19}, "barrier_eV": {"r²SCAN": 0.75, "HSE06": 0.83, "DD-PBE0": 0.83, "HISS": 0.84, "HSE06, relaxed": 0.82}, "barrier's_range_across_methods": {"eV": 0.1, "percent_of_their_mean": 12}, "zero-point_change_eV": -0.03, "rates": {"100 °C": {"prefactor_THz": 12.0, "log10_of_the_rate_per_second": {"r²SCAN": 3.0, "HSE06": 1.9, "DD-PBE0": 1.9, "HISS": 1.7, "HSE06, relaxed": 2.0}, "range_in_decades": 1.3}, "250 °C": {"prefactor_THz": 11.0, "log10_of_the_rate_per_second": {"r²SCAN": 5.8, "HSE06": 5.1, "DD-PBE0": 5.1, "HISS": 4.9, "HSE06, relaxed": 5.1}, "range_in_decades": 0.9}, "400 °C": {"prefactor_THz": 10.0, "log10_of_the_rate_per_second": {"r²SCAN": 7.4, "HSE06": 6.8, "DD-PBE0": 6.8, "HISS": 6.7, "HSE06, relaxed": 6.9}, "range_in_decades": 0.7}}}, {"hop": "the vacancy moves", "saddles_on_the_way": 1, "film's_change": {"furthest_move": "O by 2.30 Å", "move_over_0.5_Å": "1 O", "bonds_broken": "3 In–O", "bonds_made": "1 In–O and 2 Ga–O"}, "saddle": {"its_unstable_mode_moves_most": "O", "moving_O's_metals": "In at 2.02 Å (6 O), In at 2.06 Å (6 O), Ga at 2.18 Å (5 O), In at 2.50 Å (6 O)", "atoms_within_3.5_Å_of_the_moving_O_xyz": "O 0.00 0.00 0.00; In -1.67 -0.67 0.92; In 0.91 0.38 -1.81; Ga 0.44 1.89 1.00; In 1.29 -2.10 0.42; O -0.38 0.98 2.40; O 1.77 1.96 -0.30; O 2.48 -0.73 -0.68; O -0.14 -1.96 2.02; O -2.59 -1.42 -0.95; O -0.76 0.07 -3.05; O -1.02 2.95 0.54; O 2.39 -0.01 2.33", "imaginary_wavenumber_cm⁻¹": 95}, "end": {"metals_about_the_emptied_site": "In4"}, "end_over_the_start_eV": {"r²SCAN": 0.29, "HSE06": 0.26, "DD-PBE0": 0.26, "HISS": 0.31, "HSE06, relaxed": 0.26}, "barrier_eV": {"r²SCAN": 0.78, "HSE06": 0.76, "DD-PBE0": 0.76, "HISS": 0.8, "HSE06, relaxed": 0.76}, "barrier's_range_across_methods": {"eV": 0.04, "percent_of_their_mean": 6}, "zero-point_change_eV": -0.01, "rates": {"100 °C": {"prefactor_THz": 9.0, "log10_of_the_rate_per_second": {"r²SCAN": 2.5, "HSE06": 2.7, "DD-PBE0": 2.7, "HISS": 2.1, "HSE06, relaxed": 2.6}, "range_in_decades": 0.6}, "250 °C": {"prefactor_THz": 8.9, "log10_of_the_rate_per_second": {"r²SCAN": 5.5, "HSE06": 5.6, "DD-PBE0": 5.6, "HISS": 5.2, "HSE06, relaxed": 5.6}, "range_in_decades": 0.4}, "400 °C": {"prefactor_THz": 8.9, "log10_of_the_rate_per_second": {"r²SCAN": 7.1, "HSE06": 7.3, "DD-PBE0": 7.3, "HISS": 6.9, "HSE06, relaxed": 7.2}, "range_in_decades": 0.3}}}]}, {"charge": "0", "start": {"vacant_O_site_in_the_perfect_film": {"its_metals_(and_how_many_O_each_has)": "Ga at 1.83 Å (4 O), Ga at 1.99 Å (5 O), In at 2.29 Å (6 O), In at 2.37 Å (7 O)", "Bader_charge_e": -1.33, "electron's_potential_energy_over_the_mean_at_O_eV": -0.15}, "trapped_electrons": {"of_the_highest_filled_level": "Ga with 3 O has 22% (and gains 0.69 e), Ga with 3 O has 16% (and gains 0.53 e)", "closest_of_those_metals": "Ga–Ga at 2.56 Å, against 3.33 in the perfect film"}}, "search": "12 relaxations at neighbouring places, 10 NEBs and 13 saddles", "ionising": "It can give electrons to the conduction band. In r²SCAN the lowest such way found has its top 0.19 eV over the start. That is only an upper bound, and has no rate, since the band lies well over its true edge at this k-point.", "hops": "None with a converged saddle and its electrons trapped all the way was found within about 3.5 eV, which doesn't show that there is none."}], "note_on_the_runs": "A run of rough relaxations has up to four, with the time of all and the steps of the longest.", "run_times": ["rough r²SCAN relaxations of a search, in our DFT code, 6 runs (179 atoms): 277 to 392 s each on 8 vCPUs (AMD EPYC).", "rough r²SCAN bands, with their saddles and descents, in our DFT code, 29 runs (179 atoms): 136 to 1,607 s each on 8 vCPUs (AMD EPYC).", "r²SCAN saddle search and single point, in our DFT code, 4 runs (179 atoms): 240 to 688 s each on 8 vCPUs (AMD EPYC).", "single points in HSE06, DD-PBE0, HISS, with the search for lower states, in our DFT code, 6 runs (179 atoms): 38 to 51 s each on one H200.", "HSE06 saddle search and single point, in our DFT code, 3 runs (179 atoms): 28 to 30 s each on one H200.", "r²SCAN relaxation and single point, in our DFT code, 3 runs (179 atoms): 224 to 342 s each on 8 vCPUs (AMD EPYC).", "HSE06 relaxation and single point, in our DFT code, 3 runs (179 atoms): 20 to 25 s each on one H200.", "the whole cell's rough r²SCAN force constants, by finite differences, in our DFT code, 4 runs (179 atoms): 172 to 188 s each on one H200."]}